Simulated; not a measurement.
{"formula": "CsMnCmSe3", "space_group": "Cmcm", "property": "effective masses", "method": {"name": "r²SCAN+rVV10 without spin–orbit coupling or phonons, as the bare bands' conductivity masses, averaged over each edge's carriers at 300 K", "program": "The DFT code and BoltzTraP2 26.3.1"}, "notes": ["A carrier's mass is the harmonic mean over directions.", "The distance to the next band is the least at one k-point, among the states within 0.1 eV of the edge.", "The masses are averaged over magnetic domains.", "The moments are held in their order, which a real crystal may have lost at 300 K. Another order, even of nearly the same energy, can halve or double a heavy mass.", "In reality an actinide's 5f bands are much changed by spin–orbit coupling and by correlation, which are left out, so the figures for any edge that is made of them are only a rough guide.", "The remaining notes are on the crystal's structure and ground state.", "Nearly all the compounds of Cm from which the hull is built are copies of like elements' compounds, so a missing competing phase is likelier than usual.", "Without a U, the gap in r²SCAN+rVV10 of a compound with moments on an open d shell can be several times too narrow.", "r²SCAN+rVV10 can choose the wrong magnetic order, or give one to a crystal that really has none."], "caution": "Some of these results are doubtful; see the notes after them.", "values": {"electron_mass_mₑ": 4.3, "electron_masses_by_direction_mₑ": {"along c": 2.4, "along a": 4.5, "along b": 18}, "electron_density_of_states_mass_mₑ": 4.9, "effective_density_of_conduction_states_at_300_K_per_cm3": 2.7e+20, "distance_to_the_next_conduction_band_of_its_spin_eV": 0.01, "hole_mass_mₑ": 3.6, "hole_masses_by_direction_mₑ": {"along a": 2.9, "along b": 3.9, "along c": 4.4}, "hole_density_of_states_mass_mₑ": 5.4, "effective_density_of_valence_states_at_300_K_per_cm3": 3.1e+20, "distance_to_the_next_valence_band_of_its_spin_eV": 0.0}, "structure": {"cell": {"a": 4.236, "b": 15.719, "c": 11.197}, "sites": [["Cs", "4c", 0, 0.2606, 0.25], ["Mn", "4c", 0, 0.5406, 0.25], ["Cm", "4a", 0, 0, 0], ["Se", "4c", 0, 0.9473, 0.25], ["Se", "8f", 0, 0.3788, 0.5589]], "relaxed_in": "r²SCAN+rVV10", "starting_structure": "a guess, made by putting other elements into another crystal's structure, with its cell estimated from like compounds, by learned potentials and a fit to DFT's volumes"}, "ground_state": {"method": "r²SCAN+rVV10", "program": "dft", "energy_above_hull_meV_per_atom": 0, "magnetic_order": "antiferromagnetic", "kind_of_order_is_decided_in_this_method": false}, "notes_on_the_results": {"notes": ["The magnetic cell is twice as large as the crystal's primitive cell. That folds the bands, so the next band can be the same one, brought from another wavevector.", "The remaining notes are on the crystal's structure and ground state.", "The magnetic order is undecided, since the lowest states are too close to rank with confidence.", "In rougher runs, whose k-points may differ, another magnetic order lies only 1.0 meV per Mn or Cm atom above the one that is given, and has a gap in r²SCAN+rVV10 that is about 0.8 eV narrower.", "In its magnetic order, a distortion shifts atoms by up to 0.01 Å, which is averaged out in the structure that is given."], "on_the_method": {"known_error": "We have no test on magnets or on bands as narrow as its electrons' and holes', whose masses depend strongly on the functional, and whose real carriers often hop as small polarons."}}, "run_times": {"this_property": ["r²SCAN+rVV10 single point with band energies, 7 runs (24 atoms, 60 k-points, spin-polarised): from 3.4 min (bands at 2 k-points) to 24 min (bands at 320 k-points) on 16 vCPUs, summing to 1.7 h.", "BoltzTraP2, band interpolation and Boltzmann transport (24 atoms, 24 bands, 668 irreducible k-points): 17 s on 4 vCPUs (AMD EPYC).", "Together these used 27 vCPU-hours."]}}